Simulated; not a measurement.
{"material": "F-43m ZnSe(110) on Cmce BaB₂Se₆(001)", "family": "junctions of semiconductors and insulators", "design": {"substrate": "BaB2Se6", "film": "ZnSe", "fit": 1}, "method": "One abrupt interface between two stoichiometric slabs in vacuum, at 0 K, with the film strained to the substrate. Indices are on the axes of each space group's standard setting. Each crystal was relaxed beforehand in r²SCAN+rVV10 in VASP. The learned potential PET-MAD ranked its faces and endings, and with D3 chose the arrangement, and but for magnetic metals and some other magnets set the film's thinning and inner displacements and each slab's far face, which DFT holds as they are. r²SCAN+rVV10 in our DFT code (PAW, 480 eV, dipole correction) relaxed up to 6 Å on each side of the interface, and the same atoms of each slab alone, for up to three pairs of endings. The values are those of the pair with the highest work of separation less the cost of its two cuts, which is the potential's less what the bare slabs gain in DFT. Band edges are those of the unstrained bulk crystals in HSE06, plus any spin–orbit shift from r²SCAN in VASP, lined up by the atoms' potentials in each slab's middle, and followed to the interface along any field there.", "check_against_measurements": {"summary": "The valence offsets were compared with published measurements on 103 pairs, whatever face was measured, and the conduction offsets on 40, many of them derived from measured gaps. They were 0.91 and 0.93 eV off (root mean square). Half of the valence offsets were within 0.38 eV, but 19 missed by over 1 eV, and the worst by 3.9 eV. Sorted afterwards, those with a face that is said to be made neutral by a partly filled plane, or with a warning of a field, did no better than predicting no change, and those with a gap of over 6 eV were about 1.2 eV off. The work and the dipole are unchecked. About a fifth of the library was added after this comparison: most of its magnets, ordered alloys and semimetals, every crystal of over 24 atoms, and those with Pr, Nd or a noble gas.", "properties": {"valence offset": {"bar": "missed, with a mean error in a change of 0.92 eV, against a bar of 0.35 and 1.76 for predicting no change", "least_change_taken_as_resolved": "0.95 eV"}, "conduction offset": {"bar": "missed, with a mean error in a change of 0.70 eV, against a bar of 0.35 and 1.42 for predicting no change", "least_change_taken_as_resolved": "0.95 eV"}}}, "known_limit": "Our DFT code often warns that a k-mesh, which is shifted off Γ, lacks the crystal's symmetry. For 107 bulk crystals with that warning, the HSE06 gaps were within 0.1 eV of VASP's. Its effect on the slabs is untested.", "warnings": ["Nothing tests how far the two crystals would react in time, or whether this interface could be grown. Other faces, endings or oxygen contents can give very different values."], "substrate": {"formula": "BaB2Se6", "space_group": "Cmce", "lattice_lengths_A": [11.283, 7.697, 10.299], "face": "(001)", "cells_in_the_ending": 1, "outer_planes_before_relaxing": "Se, Se₂ at 0.5 Å, BaB₂ at 1.4 Å, Se₂ at 2.4 Å", "on_the_relaxed_bare_face": "each element's outermost atom lies at a depth of 0.0 Å for Se, 1.4 Å for B and 1.7 Å for Ba", "hse06_gap_eV": 2.59, "r2scan_rvv10_gap_without_spin_orbit_coupling_eV": 1.95, "spin_orbit_coupling_included": true, "bare_ionisation_energy_eV": 6.03, "bare_electron_affinity_eV": 3.44}, "film": {"formula": "ZnSe", "space_group": "F-43m", "lattice_lengths_A": [5.645, 5.645, 5.645], "face": "(110)", "cells_in_the_ending": 1, "outer_planes_before_relaxing": "ZnSe, ZnSe at 2.0 Å", "on_the_relaxed_bare_face": "each element's outermost atom lies at a depth of 0.0 Å for Se and 0.7 Å for Zn", "note": "The lattice lengths are the unstrained crystal's, and the bare levels the strained film's.", "hse06_gap_eV": 2.34, "r2scan_rvv10_gap_without_spin_orbit_coupling_eV": 1.87, "spin_orbit_coupling_included": true, "bare_ionisation_energy_eV": 6.16, "bare_electron_affinity_eV": 3.82}, "fit": "2 cells of ZnSe(110) on 1 of BaB₂Se₆(001), with [1-12] along [1-10], in 43.4 Å² and 76 atoms; the film is strained by −0.1% and −3.6% in the plane and +1.1% along its normal", "values": {"valence_offset_eV": -0.13, "conduction_offset_eV": -0.38, "work_of_separation_J_per_m2": 0.22, "shortest_distance_across_A": 3.52, "interface_dipole_eV": -0.0, "alignment": "between types I and II, as the two valence edges are nearly level"}, "standard_errors": {}, "definitions": {"valence_offset_eV": "The film's valence edge less the substrate's.", "conduction_offset_eV": "The film's conduction edge less the substrate's.", "work_of_separation_J_per_m2": "The energy to part the interface into two relaxed slabs, with the film still strained.", "shortest_distance_across_A": "The shortest distance between an atom of the substrate and one of the film.", "interface_dipole_eV": "How far joining raises the film's levels against the substrate's, from where a common vacuum level puts them."}, "search": ["the learned potential PET-MAD, with D3's dispersion, relaxed 32 placings, and has a work of separation of 0.23 J/m² for this one", "BaB₂Se₆ ends, before relaxing and in one cell of its face, in Se, Se₂ at 0.5 Å, BaB₂ at 1.4 Å, Se₂ at 2.4 Å", "ZnSe ends, before relaxing and in one cell of its face, in ZnSe, ZnSe at 2.0 Å"], "other_endings": [], "bonding": "shortest distance across 3.52 Å (Se–Se, the film's atom first); contacts within 1.17 times their covalent radii and 0.7 Å of both atoms' shortest: none", "structure": {"cell_A": [[6.829, 0.0, 0.0], [2.492, 6.359, 0.0], [0.0, 0.0, 53.76]], "symbols": "Se Se Se Ba B B Se Se Se Se Se Se Ba B B Se Se Se Se Se Se Ba B B Se Se Se Se Se Se Ba B B Se Se Se Zn Se Zn Se Zn Se Zn Se Zn Se Zn Se Zn Se Zn Se Zn Se Zn Se Zn Se Zn Se Zn Se Zn Se Zn Se Zn Se Zn Se Zn Se Zn Se Zn Se", "substrate_atoms": 36, "positions_from_the_learned_potential_A": [[4.14, 3.94, 7.16], [3.72, 0.76, 7.52], [7.25, 3.17, 7.52], [6.81, 0.02, 8.89], [5.67, 3.95, 8.53], [3.57, 2.52, 8.53], [5.94, 5.74, 9.45], [1.8, 2.91, 9.45], [4.98, 2.71, 10.05], [2.93, 5.71, 12.29], [1.15, 2.51, 12.75], [6.57, 6.2, 12.75], [4.66, 3.18, 13.72], [8.26, 5.64, 13.72], [1.06, 0.72, 13.72], [8.17, 3.85, 14.7], [2.75, 0.15, 14.7], [6.39, 0.64, 15.16], [4.22, 3.82, 17.43], [3.51, 0.67, 17.9], [7.41, 3.33, 17.9], [0.0, 0.0, 18.87], [5.72, 3.9, 18.87], [3.6, 2.46, 18.87], [5.81, 5.69, 19.85], [1.91, 3.02, 19.85], [5.1, 2.54, 20.31], [2.92, 5.72, 22.53], [1.38, 2.43, 23.1], [6.59, 5.96, 23.12], [4.72, 3.04, 23.78], [8.34, 5.55, 24.06], [1.12, 0.64, 24.03], [1.62, 3.77, 25.05], [5.21, 6.24, 25.03], [6.44, 0.62, 25.42], [8.64, 5.9, 45.94], [6.04, 1.79, 46.6], [7.04, 2.48, 44.5], [7.17, 4.89, 44.37], [8.31, 5.68, 42.36], [3.78, 4.91, 42.42], [7.05, 2.49, 40.38], [7.17, 4.9, 40.38], [8.3, 5.67, 38.36], [3.75, 4.9, 38.36], [7.05, 2.49, 36.35], [7.17, 4.9, 36.35], [8.3, 5.67, 34.33], [3.75, 4.9, 34.33], [7.06, 2.5, 32.34], [7.18, 4.91, 32.3], [8.27, 5.65, 30.22], [3.74, 4.91, 30.33], [7.38, 2.69, 28.74], [7.26, 4.96, 28.14], [3.98, 2.72, 45.94], [3.87, 4.97, 46.6], [4.87, 5.65, 44.5], [2.51, 1.71, 44.37], [3.65, 2.5, 42.36], [5.94, 1.73, 42.42], [4.88, 5.67, 40.38], [2.51, 1.72, 40.38], [3.64, 2.49, 38.36], [5.92, 1.72, 38.36], [4.88, 5.67, 36.35], [2.51, 1.72, 36.35], [3.64, 2.49, 34.33], [5.92, 1.72, 34.33], [4.89, 5.68, 32.34], [2.53, 1.74, 32.29], [3.63, 2.49, 30.22], [5.92, 1.71, 30.33], [5.2, 5.92, 28.75], [2.64, 1.82, 28.11]], "relaxed_positions_A": [[4.14, 3.94, 7.16], [3.72, 0.76, 7.52], [7.25, 3.17, 7.52], [6.81, 0.02, 8.89], [5.67, 3.95, 8.53], [3.57, 2.52, 8.53], [5.94, 5.74, 9.45], [1.8, 2.91, 9.45], [4.98, 2.71, 10.05], [2.93, 5.71, 12.29], [1.15, 2.51, 12.75], [6.57, 6.2, 12.75], [4.66, 3.18, 13.72], [8.26, 5.64, 13.72], [1.06, 0.72, 13.72], [8.17, 3.85, 14.7], [2.75, 0.15, 14.7], [6.39, 0.64, 15.16], [4.22, 3.82, 17.43], [3.51, 0.67, 17.9], [7.41, 3.33, 17.9], [0.0, 0.0, 18.87], [5.72, 3.9, 18.87], [3.6, 2.46, 18.87], [5.81, 5.69, 19.85], [1.91, 3.02, 19.85], [5.1, 2.54, 20.31], [2.94, 5.71, 22.53], [1.38, 2.44, 23.08], [6.59, 5.98, 23.1], [4.74, 3.07, 23.75], [8.34, 5.56, 24.05], [1.12, 0.65, 24.01], [1.6, 3.78, 25.04], [5.22, 6.27, 25.03], [6.44, 0.65, 25.4], [8.64, 5.9, 45.95], [6.04, 1.79, 46.62], [7.04, 2.48, 44.52], [7.17, 4.89, 44.39], [8.31, 5.68, 42.38], [3.77, 4.91, 42.43], [7.05, 2.49, 40.4], [7.17, 4.9, 40.4], [8.29, 5.67, 38.38], [3.75, 4.9, 38.38], [7.05, 2.49, 36.36], [7.17, 4.9, 36.36], [8.29, 5.67, 34.34], [3.75, 4.9, 34.35], [7.06, 2.5, 32.35], [7.18, 4.91, 32.31], [8.26, 5.65, 30.22], [3.74, 4.91, 30.35], [7.38, 2.69, 28.75], [7.25, 4.96, 28.13], [3.98, 2.72, 45.95], [3.87, 4.97, 46.62], [4.87, 5.65, 44.52], [2.51, 1.71, 44.39], [3.65, 2.5, 42.38], [5.94, 1.73, 42.43], [4.88, 5.67, 40.4], [2.51, 1.72, 40.4], [3.63, 2.49, 38.38], [5.92, 1.72, 38.38], [4.88, 5.67, 36.36], [2.51, 1.72, 36.36], [3.63, 2.49, 34.34], [5.92, 1.72, 34.35], [4.89, 5.68, 32.36], [2.53, 1.74, 32.31], [3.62, 2.49, 30.22], [5.92, 1.71, 30.35], [5.19, 5.91, 28.76], [2.64, 1.82, 28.12]], "largest_force_eV_per_A": 0.015}, "run_times": ["structure search with the learned potential PET-MAD and D3 (76 atoms): 109 s on 16 vCPUs (AMD EPYC).", "r²SCAN+rVV10 potentials and edges of a bulk crystal in our DFT code, 2 runs (2 to 18 atoms): 5 to 7 s each on 16 vCPUs (AMD EPYC, Intel Xeon).", "HSE06 band edges of a bulk crystal in our DFT code, 2 runs (2 to 18 atoms): 6 to 23 s each on 16 vCPUs (AMD EPYC, Intel Xeon).", "r²SCAN+rVV10 relaxation of a slab in our DFT code, 3 runs (36 to 76 atoms): 37 to 316 s each on 16 vCPUs (AMD EPYC, Intel Xeon).", "r²SCAN+rVV10 single point of a slab in our DFT code, 3 runs (36 to 76 atoms): 30 to 118 s each on 16 vCPUs (AMD EPYC, Intel Xeon)."]}